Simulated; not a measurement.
{"formula": "Ba5Pb3Cl", "space_group": "C2/m", "property": "orbital make-up of the electronic states", "method": {"name": "r²SCAN, with Löwdin's projections of the states", "program": "our DFT code", "known_error": "In our tests on 61 crystals, our DFT code and VASP agreed within 0.05 eV on a centre and 1 point on a share nine times in ten, but another choice of orbitals often changes a share by 10 to 60% of itself, and typically moves a centre by 0.1 eV, or by 0.3 for an early metal's d and 0.7 for a metal's p."}, "notes": ["Our DFT code projects the states on free atoms' orbitals, made orthogonal by Löwdin's method, and our own script averages over energy, so counts and shares are approximate.", "A shell's centre is the mean energy of the middle 80% of its filled states, over all its element's atoms, and its marks are the means around their 10% and 90% points. Its count includes its share of the bonds, so a formally empty shell has one too.", "Energies are from the Fermi level, and states are counted down to −17 eV. A shell may have gaps between its marks, so its centre is a mean and needn't be a level. Weight in a distant band can pull a mark far out, and the centre too.", "Densities of states are of both spins, and are converged to about 5%, except beside narrow peaks and in dips. Those at the Fermi level are averaged over about 0.1 eV, so beside a steep edge they take in its tail.", "The rest of the states lies in shells that aren't named, such as most elements' outer s, or in no orbital, as between the atoms. Most metals' empty p shells aren't projected on, so their neighbours' counts and shares take in part of that weight.", "The empty d shell of Ba is projected on for the shares, and not for the counts.", "The d shell of Ba is wide enough to take in part of the neighbours' states, so its weight at the Fermi level can be too high.", "These states are calculated without spin–orbit coupling, which would split Ba 5p and Pb 6p."], "values": {"filled_shells": {"Ba 5p": {"electrons_per_atom": 6.0, "centre_eV": -14.32, "lower_mark_eV": -14.6, "upper_mark_eV": -13.9}, "Pb 6s": {"electrons_per_atom": 1.8, "centre_eV": -7.92, "lower_mark_eV": -8.5, "upper_mark_eV": -7.4}, "Pb 6p": {"electrons_per_atom": 4.0, "centre_eV": -1.05, "lower_mark_eV": -2.7, "upper_mark_eV": -0.4}, "Cl 3p": {"electrons_per_atom": 5.8, "centre_eV": -5.97, "lower_mark_eV": -6.3, "upper_mark_eV": -5.6}}, "states_at_the_fermi_level_per_eV_per_atom": 0.11, "mean_states_per_eV_per_atom_in_ranges_from_the_fermi_level": {"−1.5 to 0 eV": 0.81, "−0.3 to 0 eV": 0.27, "0 to 0.3 eV": 0.27, "0 to 1.5 eV": 0.59}, "shares_at_the_fermi_level_percent": {"Pb 6p": 46, "Ba 5d": 39, "Pb 6s": 3, "the rest": 12}, "states_at_the_fermi_level_per_eV_per_atom_of_its_element": {"Ba 5d": 0.079, "Pb 6s": 0.01, "Pb 6p": 0.15, "Cl 3p": 0.003}}, "structure": {"cell": {"a": 10.62, "b": 18.056, "c": 7.646, "beta": 93.33}, "sites": [["Ba", "4g", 0, 0.3191, 0], ["Ba", "4h", 0, 0.3503, 0.5], ["Ba", "4i", 0.2529, 0, 0.2436], ["Ba", "8j", 0.1292, 0.1276, 0.7391], ["Pb", "4i", 0.4059, 0, 0.8224], ["Pb", "8j", 0.2016, 0.2036, 0.3118], ["Cl", "2a", 0, 0, 0], ["Cl", "2c", 0, 0, 0.5]], "relaxed_in": "r²SCAN", "starting_structure": "a guess, made by putting other elements into another crystal's structure, and relaxing or resizing it with learned potentials"}, "ground_state": {"method": "r²SCAN", "program": "our DFT code", "energy_above_hull_meV_per_atom": 8, "magnetic_order": "none"}, "notes_on_the_results": {"notes": ["Within 1.5 eV of the Fermi level the density of states, per eV and atom and averaged over about 0.1 eV, is highest (1.22) at −0.50 eV. It stays above half of that from −1.13 to −0.28 eV. Within 1.5 eV of the Fermi level it is lowest (0.100) at −0.05 eV.", "The remaining notes are on the crystal's structure and ground state.", "Spin–orbit coupling takes the ground state's density of states at the Fermi level from 0.11 to 0.14 per eV per atom."]}, "run_times": {"this_property": ["Our DFT code, r²SCAN single point with density of states, 2 runs (18 atoms, 80 k-points, 576-point k-mesh for the density of states): 6.0 to 6.2 min each on 16 vCPUs (Intel Xeon).", "Of these, the runs added for the analysis of the shells (methods run: r²SCAN) used 96 vCPU-minutes.", "Of these, the runs added for the analysis of the Fermi level (methods run: r²SCAN) used 99 vCPU-minutes.", "A calculation may also rest on runs that weren't added for it."]}}